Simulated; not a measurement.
{"formula": "Y6RuTe5", "space_group": "C2/m", "property": "Bader charges", "method": {"name": "r²SCAN+rVV10, with Bader's analysis of the density", "program": "our DFT code", "known_error": "In our tests on over 100 crystals, our DFT code's and VASP's mean charges of an element differed by 0.01 e in the median, and by about 0.3 e at most, in perchlorates, where our DFT code's match a calculation with all the electrons."}, "notes": ["A Bader charge is not an oxidation state: in a salt it's usually smaller, and in an alloy it also counts how the atoms share the space.", "Our own script averages the atoms' charges, and gives any maximum of the density on a bond between two like atoms of a non-metal or metalloid to those atoms.", "Electrons between the atoms, as in an electride, count as an atom's unless the density has a maximum there.", "The values leave out spin–orbit coupling."], "caution": "The crystal's structure or ground state is in some doubt; see the notes after the results.", "structure": {"cell": {"a": 7.566, "b": 13.062, "c": 7.506, "beta": 109.6}, "sites": [["Y", "4i", 0.2144, 0, 0.7707], ["Y", "8j", 0.2182, 0.1465, 0.2204], ["Ru", "2a", 0, 0, 0], ["Te", "2d", 0, 0.5, 0.5], ["Te", "4g", 0, 0.3358, 0], ["Te", "4h", 0, 0.1789, 0.5]], "relaxed_in": "r²SCAN+rVV10", "starting_structure": "a guess, made by putting other elements into another crystal's structure, and relaxing or resizing it with learned potentials"}, "values": {"mean_charges_e": {"Y": 1.66, "Ru": -2.85, "Te": -1.42}, "mean_basin_volumes_Å3": {"Y": 17.2, "Ru": 37.3, "Te": 41.8}}, "ground_state": {"method": "r²SCAN+rVV10", "program": "our DFT code", "energy_above_hull_meV_per_atom": 0, "magnetic_order": "antiferromagnetic", "kind_of_order_is_decided_in_this_method": false}, "notes_on_the_results": {"notes": ["The remaining notes are on the crystal's structure and ground state.", "The magnetic order is undecided, since the lowest states are too close to rank with confidence. DFT often gives a metal weak moments that the real one lacks, so this one's may not be real.", "In its magnetic order, a distortion strains the crystal by up to 0.3%, which is averaged out in the structure that is given."]}, "run_times": {"this_property": ["Our DFT code, r²SCAN+rVV10 single point with Bader charges (24 atoms, 144 k-points, spin-polarised): 4.2 min on 16 vCPUs (AMD EPYC)."]}}